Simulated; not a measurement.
{"property": "cleavage", "host": "AlN", "host_structure": "zinc-blende", "plane": "(1 1 1)", "series": ["The cleavage of zinc-blende AlN", "The cleavage of zinc-blende crystals on (1 1 1)"], "definition": "The work of separation is the energy to part the crystal at a cut, per unit area, and so is the sum of the two new faces' energies. The rigid one moves the two sides apart with no atom relaxed, and the traction is its slope with the opening. The cut is the one with the lowest relaxed work that was found in the plane's own cell, and the lowest work also counts any wider cell that was searched. Griffith's toughness is the stress intensity at which a sharp mode-I crack on this plane releases the lowest work, by anisotropic elasticity in plane strain. It is given as a range over the directions of the crack's front. It leaves out lattice trapping and plastic flow, so a ductile metal's real toughness is far higher. The z axis is the plane's normal, so a slab's upper face is (1 1 1).", "method": "r²SCAN in VASP 6.6.1 (a patched build), on 16 atoms that are 20.2 Å thick, in a cell of 3.09 × 3.09 Å at 60°, with about 12.5 Å of vacuum once they're apart. The learned potential PET-MAD ranked 3 cuts of the plane's own cell, and searched the lowest for other forms, in 62 relaxations from shakes and bursts of heat. It searched 1 doubled cell and the 2×2 one likewise, for reconstructions and stepped cuts, in 3552 more. r²SCAN then relaxed the starts that are listed, and every value and structure here is DFT's. No atom was added or removed, and a reconstruction of a longer period would be missed. Forms in which N or O pairs as in a molecule were left out, where there was any other. Proposed forms in which a layer peels off were left out, since in a metastable crystal they begin another phase. So were clean faces on which the search's heat or hard shakes had put an atom on another element's site, or sunk one metal below another, which takes diffusion. The slab's middle, with 4 of its atoms, was held as in the crystal. The rest was relaxed on 64 k-points, and the energy is on 144 k-points, with Gaussian smearing of 0.1 eV and, where its faces differ, a dipole correction. A relaxation had that only if the slab has a gap and its two vacuum levels differ by over 1 eV. The closed cell has the same points in the plane, and its cut was opened by lengthening its third vector, with fewer points along that as it opens. All values are from plane waves to 600 eV and the PAW datasets Al and N_GW_new. Stresses were corrected for the basis's Pulay stress. Moments, parallel on each face, were tried on the atoms that lose bonds, in the rigid cut and in any low slab with a gap under 0.6 eV. A magnetic state is given if it's over 4 meV lower, so where moments are just setting in, a traction can be too high by a few per cent of the peak. PBEsol and r²SCAN+rVV10 repeated the key energies, and the traction at r²SCAN's peak, as single points on its structures, strained to their own lattices, but for r²SCAN+rVV10, which is on r²SCAN's. HSE06 repeated the relaxed work on the unstrained structures and 25 k-points, with r²SCAN's change to the finer mesh added. The other functionals had the starting moments of r²SCAN's magnetic states, and tried no others. Bader's charges are from critic2. Neighbours are listed out to 2.31 Å, or to 1.22 times the nearest one's distance if that is more, and gaps are those on the k-mesh. There is no spin–orbit coupling, zero-point motion or temperature.", "known_errors": "On the cases calculated so far, the main method missed its check against published measurements, most of them taken from abstracts or at second hand: Griffith's toughness was off by 31% (0.18 MPa√m) at the median of 37 measured planes of brittle crystals, and too low in 25, and the order was right in 92% of the pairs whose measurements differ by over 30%. The plane of lowest toughness was one that is seen to cleave most readily in 36 of 47 crystals. In a sample of planes, a finer k-mesh or a thicker slab moved the work by under 1%, but by 3% where a face reconstructs deeply. Single points in a second code, our DFT code, on the same structures gave most works within 2%, and all within about 4%. With dispersion a slab still attracts its images: twice the vacuum raised such functionals' works by up to 0.013 J/m², which is 3% of a layered crystal's. A harder search of the wider cells was then added wherever a wider form competes, except in metallic elements, but such a plane may have a still lower one. The traction is that of the cut of the lowest rigid work, and on the learned potential another cut's peak is over 10% lower in 4% of planes.", "doubts": ["Some of these results are doubtful; see the notes after them."], "rigid_work_of_separation_J_per_m2": {"r2SCAN": 8.28, "PBEsol": 8.06, "r2SCAN+rVV10": 8.64}, "relaxed_work_of_separation_J_per_m2": {"r2SCAN": 7.56, "PBEsol": 7.3, "r2SCAN+rVV10": 7.91, "HSE06": 7.68}, "relaxed_work_of_separation_in_a_wider_cell_J_per_m2": {"r2SCAN": 6.04, "PBEsol": 5.76, "r2SCAN+rVV10": 6.44, "HSE06": 5.89}, "agreement_on_the_lowest_work": "The methods span 0.68 J/m², or 11% of their mean size.", "peak_traction_GPa": {"r2SCAN": 55.9, "PBEsol": 52.5, "r2SCAN+rVV10": 56.6}, "agreement_on_the_traction": "The methods span 4.1 GPa, or 7% of their mean size.", "opening_at_the_peak_r2SCAN_ang": 0.6, "Griffith_toughness_r2SCAN_MPa_sqrt_m": [1.48, 1.51], "stiffness_along_the_normal_r2SCAN_GPa": 477, "cut": {"bonds_broken_in_the_cell": "1 Al–N of 1.89 Å", "outermost_atoms": "1 Al on the upper face and 1 N on the lower", "gap_between_its_atomic_planes_ang": 1.89, "bonds_broken_per_nm2": 12.1, "rigid_work_per_broken_bond_r2SCAN_eV": 4.27}, "perfect_crystal_r2SCAN": {"space_group": "F-43m (216)", "conventional_cell_to_which_the_indices_refer": {"a_ang": 4.367}, "gap_eV": 3.93, "atoms": [{"element": "N", "neighbours_ang": "4 Al at 1.891", "bader_charge_e": -2.4}, {"element": "Al", "neighbours_ang": "4 N at 1.891", "bader_charge_e": 2.4}]}, "rigid_opening_r2SCAN": {"columns": ["opening_ang", "energy_J_per_m2", "traction_GPa", "gap_eV", "largest_moment_muB"], "rows": ["0 | 0.0 | -0.05 | 3.93 | –", "0.15 | 0.274 | 32.5 | 3.58 | –", "0.3 | 0.897 | 48.5 | 3.04 | –", "0.45 | 1.679 | 54.7 | 2.51 | –", "0.6 | 2.512 | 55.9 | 2.01 | –", "0.8 | 3.608 | 53.3 | 1.44 | –", "1.05 | 4.859 | 46.6 | 0.91 | –", "1.4 | 6.307 | 36.1 | 0.16 | –", "1.9 | 7.48 | 14.9 | 0.0 | 0.35", "2.6 | 8.026 | 3.3 | 0.0 | 0.42", "3.6 | 8.183 | 0.57 | 0.0 | 0.44", "apart | 8.281 | – | 0.0 | 0.47"]}, "starts_on_the_coarser_mesh_r2SCAN": [{"start": "the rigid cut", "work_J_per_m2": 8.43}, {"start": "the potential's lowest", "work_J_per_m2": 8.11}, {"start": "a trial of moments", "work_J_per_m2": 7.77}, {"start": "a trial of moments", "work_J_per_m2": 7.56, "ended": "as the one given"}, {"start": "a trial of moments on every atom", "work_J_per_m2": 7.56}, {"start": "a shake of the best", "work_J_per_m2": 7.59}, {"start": "the potential's lowest", "cells": 4, "cut": "another, which is stepped", "work_J_per_m2": 6.33}, {"start": "the potential's lowest", "cells": 4, "cut": "another, which is stepped", "work_J_per_m2": 6.79}, {"start": "the potential's lowest", "cells": 4, "work_J_per_m2": 8.08}, {"start": "a trial of moments", "cells": 4, "work_J_per_m2": 7.48}, {"start": "a shake of the best", "cells": 4, "cut": "another, which is stepped", "work_J_per_m2": 6.33}, {"start": "the potential's lowest", "cells": 4, "cut": "another, which is stepped", "work_J_per_m2": 6.04, "ended": "as the one given"}, {"start": "a shake of the best", "cells": 4, "cut": "another, which is stepped", "work_J_per_m2": 6.04}], "relaxed_slab_r2SCAN": {"slab_gap_eV": 0.0, "work_function_eV": {"upper_face": 4.58, "lower_face": 5.75}, "moment_muB_per_cell": 0.85, "outermost_atoms_of_the_upper_face": [{"element": "Al", "depth_ang": 0.0, "moved_outwards_ang": 0.0, "moved_sideways_ang": 1.78, "neighbours_ang": "3 N at 1.888", "bader_charge_e": 1.99, "moment_muB": 0.02}, {"element": "N", "depth_ang": 0.62, "moved_outwards_ang": 0.01, "moved_sideways_ang": 0.0, "neighbours_ang": "3 Al at 1.888, 1 Al at 1.912", "bader_charge_e": -2.55, "moment_muB": 0.03}], "outermost_atoms_of_the_lower_face": [{"element": "N", "depth_ang": 0.0, "moved_outwards_ang": -0.22, "moved_sideways_ang": 1.78, "neighbours_ang": "3 Al at 1.829", "bader_charge_e": -1.91, "moment_muB": 0.42}, {"element": "Al", "depth_ang": 0.41, "moved_outwards_ang": 0.0, "moved_sideways_ang": 0.0, "neighbours_ang": "3 N at 1.829, 1 N at 1.928", "bader_charge_e": 2.41, "moment_muB": -0.02}, {"element": "N", "depth_ang": 2.34, "moved_outwards_ang": -0.04, "moved_sideways_ang": 0.0, "neighbours_ang": "3 Al at 1.874, 1 Al at 1.928", "bader_charge_e": -2.36, "moment_muB": 0.07}], "structure": {"cell_ang": [[3.088, 0.0, 0.0], [1.544, 2.674, 0.0], [0.0, 0.0, 30.8]], "atoms_ang": ["N 1.544 2.673 6.471", "Al 3.088 1.782 6.880", "N 3.088 1.782 8.808", "Al 4.632 2.673 9.385", "N 4.632 2.673 11.302", "Al 6.176 3.565 11.902", "N 6.176 3.565 13.814", "Al 7.720 4.456 14.444", "N 7.720 4.456 16.335", "Al 9.264 5.348 16.965", "N 9.264 5.348 18.880", "Al 10.807 6.239 19.481", "N 10.807 6.239 21.397", "Al 12.351 7.130 21.996", "N 12.351 7.130 23.908", "Al 15.439 8.913 24.530"]}}, "slab_in_the_wider_cell_r2SCAN": {"cell": "6.18 × 6.18 Å at 60°", "sort": "a stepped cut, which shares the atoms otherwise between the sides", "slab_gap_eV": 1.44, "ionisation_energy_of_the_highest_filled_level_which_may_be_a_surface_state_eV": {"upper_face": 5.01, "lower_face": 4.08}, "outermost_atoms_of_the_upper_face": [{"element": "N", "depth_ang": 0.0, "neighbours_ang": "3 Al at 1.781", "bader_charge_e": -2.36}, {"element": "Al", "depth_ang": 0.15, "neighbours_ang": "3 N at 1.794", "bader_charge_e": 2.37}, {"element": "N", "depth_ang": 0.48, "neighbours_ang": "1 Al at 1.794, 2 Al at 1.860, 1 Al at 1.938", "bader_charge_e": -2.41}, {"element": "Al", "depth_ang": 0.63, "neighbours_ang": "1 N at 1.781, 2 N at 1.860, 1 N at 2.092", "bader_charge_e": 2.41}, {"element": "Al", "depth_ang": 2.41, "neighbours_ang": "2 N at 1.810, 1 N at 1.836, 1 N at 1.938", "bader_charge_e": 2.4}], "outermost_atoms_of_the_lower_face": [{"element": "Al", "depth_ang": 0.0, "neighbours_ang": "3 N at 1.852", "bader_charge_e": 2.22}, {"element": "N", "depth_ang": 0.82, "neighbours_ang": "1 Al at 1.852, 3 Al at 1.945", "bader_charge_e": -2.36}, {"element": "N", "depth_ang": 1.0, "neighbours_ang": "3 Al at 1.776", "bader_charge_e": -2.35}, {"element": "Al", "depth_ang": 1.24, "neighbours_ang": "3 N at 1.949, 1 N at 2.014", "bader_charge_e": 2.42}, {"element": "Al", "depth_ang": 1.58, "neighbours_ang": "1 N at 1.776, 1 N at 1.868, 2 N at 1.943", "bader_charge_e": 2.39}], "structure": {"cell_ang": [[6.176, 0.0, 0.0], [3.088, 5.348, 0.0], [0.0, 0.0, 32.7]], "atoms_ang": ["Al 3.088 -0.001 7.267", "Al 4.540 4.403 8.849", "Al 6.176 1.782 8.503", "Al 7.811 4.403 8.849", "N 1.648 0.830 8.082", "N 3.088 3.564 8.267", "N 4.527 0.830 8.082", "N 6.176 3.685 8.082", "Al 3.088 1.887 8.849", "Al 6.176 5.348 11.323", "Al 7.704 2.664 11.282", "Al 9.263 5.366 11.282", "N 3.088 1.771 10.713", "N 4.641 4.462 10.713", "N 6.176 1.782 10.517", "N 7.710 4.462 10.713", "Al 4.648 2.664 11.282", "Al 7.720 6.240 13.814", "Al 9.263 3.566 13.814", "Al 10.807 6.240 13.814", "N 4.640 2.669 13.177", "N 6.176 5.348 13.206", "N 7.711 2.669 13.177", "N 9.263 5.358 13.177", "Al 6.176 3.566 13.814", "Al 9.263 7.131 16.335", "Al 10.807 4.457 16.335", "Al 12.351 7.131 16.335", "N 6.176 3.566 15.705", "N 7.720 6.240 15.705", "N 9.263 3.566 15.705", "N 10.807 6.240 15.705", "Al 7.720 4.457 16.335", "Al 10.807 8.023 18.856", "Al 12.351 5.348 18.856", "Al 13.895 8.023 18.856", "N 7.720 4.457 18.226", "N 9.263 7.131 18.226", "N 10.807 4.457 18.226", "N 12.351 7.131 18.226", "Al 9.263 5.348 18.856", "Al 12.351 8.887 21.429", "Al 13.871 6.255 21.429", "Al 15.439 8.915 21.252", "N 9.263 5.349 20.776", "N 10.819 8.017 20.739", "N 12.351 5.363 20.739", "N 13.884 8.017 20.739", "Al 10.832 6.255 21.429", "Al 13.915 9.796 23.630", "Al 15.439 7.156 23.630", "Al 16.964 9.796 23.630", "N 10.789 6.231 23.322", "N 12.351 8.937 23.322", "N 13.914 6.231 23.322", "N 15.439 8.916 23.107", "Al 10.910 6.302 25.409", "Al 15.439 8.916 25.890", "Al 18.527 8.798 25.410", "Al 16.880 11.650 25.409", "N 12.351 7.134 26.043", "N 13.911 9.799 25.568", "N 15.439 7.151 25.568", "N 16.968 9.799 25.568"]}}, "notes_on_the_results": {"doubts": ["The narrow slab's relaxation reaches its held middle, whose bonds changed by up to 1.2% and whose forces reach 0.8 eV/Å. So a thicker slab may give a lower work.", "The narrow slab relaxed without the dipole correction, though its faces' levels differ by 1.2 eV. With it its ions would move a little, and those levels with them.", "The cut's two faces differ, and charge or a field can pass between them through so thin a slab. The work may then depend on its thickness. The rigid cut has no gap, as is usual for a polar cut, whose work may be much lower with a stepped cut in a larger cell than was searched."]}, "run_times": ["r²SCAN relaxation of the crystal, in VASP (2 atoms): 130 s on 16 vCPUs (AMD EPYC).", "a search of cuts and their faces on the learned potential PET-MAD (16 atoms): 173 s on 16 vCPUs (AMD EPYC).", "r²SCAN relaxation of a slab, in VASP, 5 runs (16 atoms): 244 to 541 s each on 16 vCPUs (AMD EPYC, Intel Xeon).", "r²SCAN relaxation of a slab, from a shake, in VASP (16 atoms): 1,132 s on 16 vCPUs (AMD EPYC).", "r²SCAN single point of the closed cell, in VASP, 2 runs (16 atoms): 25 to 117 s each on 16 vCPUs (AMD EPYC).", "r²SCAN single point of a slab, in VASP, 4 runs (16 atoms): 189 to 578 s each on 16 vCPUs (AMD EPYC, Intel Xeon).", "r²SCAN single point of a partly opened cut, in VASP, 10 runs (16 atoms): 149 to 393 s each on 16 vCPUs (AMD EPYC, Intel Xeon).", "PBEsol relaxation of the crystal, in VASP (2 atoms): 18 s on 16 vCPUs (AMD EPYC).", "PBEsol single point of the closed cell, in VASP (16 atoms): 26 s on 16 vCPUs (AMD EPYC).", "PBEsol single point of a slab, in VASP, 3 runs (16 atoms): 160 to 311 s each on 16 vCPUs (AMD EPYC).", "PBEsol single point of a partly opened cut, in VASP (16 atoms): 44 s on 16 vCPUs (AMD EPYC).", "r²SCAN+rVV10 single point of the closed cell, in VASP (16 atoms): 102 s on 16 vCPUs (AMD EPYC).", "r²SCAN+rVV10 single point of a slab, in VASP, 2 runs (16 atoms): 311 to 578 s each on 16 vCPUs (AMD EPYC, Intel Xeon).", "r²SCAN+rVV10 single point of a partly opened cut, in VASP (16 atoms): 219 s on 16 vCPUs (AMD EPYC).", "HSE06 single point of the closed cell, in VASP (16 atoms): 228 s on 32 vCPUs (AMD EPYC).", "HSE06 single point of a slab, in VASP, 3 runs (16 to 64 atoms): 1,083 to 11,893 s each on 32 vCPUs (AMD EPYC).", "a search of faces in a wider cell on the learned potential PET-MAD, 6 runs (32 to 64 atoms): 719 to 8,533 s each on 16 vCPUs (AMD EPYC, Intel Xeon).", "r²SCAN relaxation of a slab, in VASP, 7 runs (64 atoms): 954 to 4,555 s each on 32 vCPUs (AMD EPYC, Intel Xeon).", "r²SCAN trial of moments, in VASP, 4 runs (64 atoms): 1,081 to 5,773 s each on 32 vCPUs (AMD EPYC).", "r²SCAN relaxation of a slab, from a shake, in VASP, 2 runs (64 atoms): 2,591 to 2,901 s each on 32 vCPUs (AMD EPYC).", "r²SCAN single point of a slab, in VASP, 6 runs (64 atoms): 429 to 3,233 s each on 32 vCPUs (AMD EPYC, Intel Xeon).", "PBEsol single point of a slab, in VASP, 3 runs (64 atoms): 711 to 1,548 s each on 32 vCPUs (AMD EPYC, Intel Xeon).", "r²SCAN+rVV10 single point of a slab, in VASP, 2 runs (64 atoms): 2,634 to 4,304 s each on 32 vCPUs (AMD EPYC, Intel Xeon).", "r²SCAN phonons and stiffness of the unstrained crystal, in VASP (32 atoms): 1,236 s on 32 vCPUs (AMD EPYC)."]}